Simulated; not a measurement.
{"reaction": "WCl5 + Si(NH2)(OSiH3)3 → W(NHSi(OSiH3)3)Cl4 + HCl", "site": "Si(NH2)(OSiH3)3 stands for an amino group on oxide. The surface is silicon oxynitride.", "what": "Exchange. It breaks W–Cl and H–N, and makes W–N and H–Cl.", "about": "In area-selective deposition, unwanted growth often starts at a few sites or flaws of the surface that should stay bare. This is one first reaction at such a site, of a precursor, a fragment of one, an inhibitor, a co-reactant or a by-product. The second reactant is a small molecule that stands for one site of a surface, and its other groups only cap the bonds that would go on into the solid. It's free in the gas, so it lacks the solid's stiffness, crowding and neighbouring sites, and a cap that bends round and binds can set a value or a trend. Each molecule is taken as a monomer, though some dimerise, as many of Al's do. The entropies and rates are those of two free molecules, so they don't give a chance of sticking to a surface. The reaction was listed by rule, so the same pair may react faster in another way, and its molecules may never have been made. A complex may be held by a cap, and needn't be the lowest. Formulas show which atoms were joined at the start, and no multiple bonds.", "method": {"program": "PySCF 2.15.1, in Gaussian basis sets with density fitting. Elements beyond Kr have scalar-relativistic core potentials, and lighter ones no relativity.", "search": "The learned potential OrbMol-v2 searched each molecule's shapes, conformers and spins. It sought the path from random guesses with the bonds half made, and by drawing the free molecules together, and followed each saddle down on both sides. Isomers of one complex are taken to interconvert freely.", "structures": "The lowest few forms of each molecule and the lowest path's saddles were relaxed in ωB97X-D3(BJ), in def2-TZVP with def2-SVP on C and H. So were that path's intermediates, and the reactants' complex and the deepest one where the potential binds them by over 34 kJ/mol, in one whole spin. That functional also gave the harmonic vibrations (by finite differences), the dipoles, the Mayer bond orders and the Hirshfeld charges, whose free atoms are spherical, spin-restricted Hartree–Fock ones.", "energies": "Single points on those structures in def2-TZVPD, with no counterpoise correction. ωB97M-V is the main method, and each molecule has the spin that is lowest in it. Open shells are unrestricted, and so is a singlet saddle, pair's complex or molecule with a partly filled d shell, where ωB97X-D3(BJ) finds that lower. Those states were tested for stability only in that functional, from which the others start. The d⁰ molecules of Cr, Ru and Os were tested too, unless a doubt says otherwise, but are taken as open shells only where all four functionals prefer that by 8 kJ/mol or more, since exact exchange favours it. Other singlet molecules are restricted and untested. r²SCAN has no exact exchange, and usually puts barriers too low. Spin–orbit coupling is left out, but for the levels of free O, OH and halogen atoms, which are from separate first-order PBE0 runs in our DFT code.", "thermal_terms": "Ideal gases at 1 bar, of rigid rotors with unscaled harmonic vibrations, each in one conformer. The entropy of modes under about 100 cm⁻¹ is damped by Grimme's formula. All the methods share these terms.", "rates": "Transition-state theory from the free reactants over each saddle, with Eckart's tunnelling. That is in series with their meeting, as hard spheres 5 Å across, and with the products' parting, by detailed balance with such a meeting (or for a single product, with its falling apart at kT/h). They're forward rates, in the limit of high pressure, with any complex in a steady state. An error of 10 kJ/mol changes one eightfold at 300 °C. The shared entropies' error can be tenfold too, and isn't in the spread."}, "known_errors": ["Against measurements on small molecules, ωB97M-V missed three of our five marks. Its reaction enthalpies are off by 7 kJ/mol on average (8%) in 27 cases with no transition metal, which passed, and by 20 (24%) in 14 with one, which missed. Its 16 rates of abstraction are off threefold on average, which passed. Its 12 other rates are off twentyfold, and their changes between like cases by 106%, which missed. The worst are its only two of transition metals: Ti(NMe2)4 with NH3 is ten million times too slow, for no known reason, and Fe(CO)4 with H2, which changes spin, 20,000 times too fast. Its 20 activation energies are off by 7 kJ/mol (42%), which missed. In that order CCSD(T), which lacks that Ti case, is off by 6%, 16%, elevenfold, eightfold and 21%. Four more cases have no calculated rate. Nearly all the rates are of silanes and germanes, and none is of Mo, W, Ru, Rh or Ir, nor of an exchange between centres, a silylation, an addition to an oxo or a transfer of O.", "In 47 random cases with a rate, most of them small, a separate search from other random starts gave one over ten times higher in 1 (2%), by 300,000 times, and over ten times lower in 2.", "DFT refines only the potential's lowest saddle for a stage, unless that fails. ", "No site's model was checked against a measurement on a surface. So a small difference between two sites may be chance."], "molecules": {"WCl5": {"spin": "doublet", "reacting_bonds": ["W–Cl 2.30 Å, order 1.10"], "charges_e": ["W +0.51"], "dipole_D": 0.77, "symmetry_number": 6}, "Si(NH2)(OSiH3)3": {"spin": "singlet", "reacting_bonds": ["H–N 1.01 Å, order 0.93"], "dipole_D": 1.16, "symmetry_number": 1}, "W(NHSi(OSiH3)3)Cl4": {"spin": "doublet", "reacting_bonds": ["W–N 1.89 Å, order 1.34"], "charges_e": ["W +0.57"], "dipole_D": 1.34, "symmetry_number": 1}, "HCl": {"spin": "singlet", "reacting_bonds": ["H–Cl 1.28 Å, order 0.99"], "dipole_D": 1.26, "symmetry_number": 1}}, "reaction_enthalpy_at_298_K_kJ_mol": {"ωB97M-V": -33.3, "PW6B95-D3(BJ)": -33.2, "PBE0-D3(BJ)": -29.2, "r²SCAN-D4": -22.4, "range": "10.9 kJ/mol, 37% of their mean size", "signs": "agree"}, "of_which_zero_point_kJ_mol": -7.0, "reaction_entropy_at_298_K_J_mol_K": -58.3, "ωB97M-V_reaction_free_energy_at_1_bar_kJ_mol": {"100 °C": -11.4, "200 °C": -5.5, "300 °C": 0.3, "400 °C": 6.1}, "paths": [{"whole_spin": "doublet", "tries": 224, "path": "The lowest found. A lower one may exist.", "stages": [{"saddle_between": "the reactants' complex and the products' complex, by descents on the potential, whose saddle is like this one", "imaginary_mode_cm-1": "579i", "enthalpy_over_the_free_reactants_at_298_K_kJ_mol": {"ωB97M-V": -1.8, "PW6B95-D3(BJ)": -6.0, "PBE0-D3(BJ)": -7.5, "r²SCAN-D4": -2.2, "range": "5.7 kJ/mol, of values near zero", "signs": "too near zero to tell"}, "of_which_zero_point_kJ_mol": -6.3, "entropy_at_298_K_J_mol_K": -213.7, "parting": ["W–Cl 2.71 Å, order 0.45", "H–N 1.55 Å, order 0.17"], "forming": ["W–N 2.01 Å, order 0.93", "H–Cl 1.39 Å, order 0.71"], "charge_on_the_first_reactants_atoms_e": 0.06, "spin_on_them": 0.99, "structure_Å": "W 0.00 0.00 0.00; Cl -1.04 1.84 -0.97; Cl 2.00 1.03 0.15; Cl -0.30 1.21 2.40; Cl 0.72 -1.91 1.06; Cl 0.05 -1.03 -1.99; N -1.81 -0.46 0.74; H -1.82 -1.38 1.18; H -1.36 0.46 1.91; Si -3.40 -0.03 0.16; O -3.51 -0.19 -1.44; Si -3.59 0.60 -2.88; H -4.72 0.01 -3.65; H -2.33 0.41 -3.63; H -3.85 2.04 -2.66; O -3.80 1.44 0.66; Si -3.68 3.08 0.77; H -3.62 3.68 -0.58; H -2.48 3.45 1.55; H -4.90 3.55 1.47; O -4.37 -1.13 0.85; Si -5.73 -1.91 0.34; H -6.45 -2.40 1.54; H -5.36 -3.05 -0.53; H -6.59 -0.97 -0.42"}], "lowest_complexes_found": [{"what": "the reactants' complex", "enthalpy_over_the_free_reactants_at_298_K_kJ_mol": {"ωB97M-V": -117.0, "PW6B95-D3(BJ)": -121.9, "PBE0-D3(BJ)": -116.1, "r²SCAN-D4": -106.9, "range": "15.0 kJ/mol, 13% of their mean size", "signs": "agree"}, "entropy_at_298_K_J_mol_K": -208.4, "parting": ["W–Cl 2.28 Å, order 1.14", "H–N 1.02 Å, order 0.91"], "forming": ["W–N 2.26 Å, order 0.49", "H–Cl 2.67 Å, order 0.00"], "charge_on_the_first_reactants_atoms_e": -0.11, "spin_on_them": 0.98}]}], "rates": {"°C": [100, 200, 300, 400], "log10_rate_constant_cm3_per_molecule_and_s": {"ωB97M-V": [-17.4, -17.3, -17.2, -17.1], "PW6B95-D3(BJ)": [-16.8, -16.8, -16.8, -16.7], "PBE0-D3(BJ)": [-16.6, -16.6, -16.6, -16.6], "r²SCAN-D4": [-17.4, -17.3, -17.2, -17.1], "range": [0.8, 0.7, 0.6, 0.5]}, "ωB97M-V_log10_chance_per_collision": [-7.7, -7.6, -7.6, -7.5], "ωB97M-V_limited_at_300_°C_by": "a saddle", "ωB97M-V_tunnelling_factor_at_the_highest_saddle": [0.88, 0.89, 0.9, 0.91]}, "doubts": ["An open 5d shell has strong spin–orbit coupling, which is left out, and can move these energies by tens of kJ/mol."], "run_times": ["search over shapes, conformers and spins, with the learned potential OrbMol-v2, 4 runs (2 to 23 atoms): 10 to 140 s each on 4 vCPUs (AMD EPYC, Intel Xeon).", "ωB97X-D3(BJ) relaxations and vibrations, and single points in four functionals, in PySCF, 2 runs (6 to 19 atoms): 1,183 to 1,793 s each on 16 vCPUs (AMD EPYC).", "ωB97X-D3(BJ) relaxations and vibrations, and single points in four functionals, in PySCF (23 atoms): 14,249 s on 32 vCPUs (AMD EPYC).", "ωB97X-D3(BJ) relaxations and vibrations, and single points in four functionals, in PySCF (2 atoms): 8 s on 4 vCPUs (AMD EPYC).", "search for a reaction's path, with the learned potential OrbMol-v2, 2 runs (25 atoms): 1,077 to 1,096 s each on 16 vCPUs (AMD EPYC).", "ωB97X-D3(BJ) saddle search and vibrations, and single points in four functionals, in PySCF (25 atoms): 10,340 s on 32 vCPUs (Intel Xeon).", "ωB97X-D3(BJ) relaxation of a complex, its vibrations, and single points in four functionals, in PySCF (25 atoms): 14,372 s on 32 vCPUs (AMD EPYC)."]}